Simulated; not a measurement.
{"formula": "Li2RaGeS4", "space_group": "I-42m", "property": "orbital make-up of the electronic states", "method": {"name": "r²SCAN, with Löwdin's projections of the states", "program": "our DFT code", "known_error": "In our tests on 61 crystals, our DFT code and VASP agreed within 0.05 eV on a centre and 1 point on a share nine times in ten, but another choice of orbitals often changes a share by 10 to 60% of itself, and typically moves a centre by 0.1 eV, or by 0.3 for an early metal's d and 0.7 for a metal's p."}, "notes": ["Our DFT code projects the states on free atoms' orbitals, made orthogonal by Löwdin's method, and our own script averages over energy, so counts and shares are approximate.", "A shell's centre is the mean energy of the middle 80% of its filled states, over all its element's atoms, and its marks are the means around their 10% and 90% points. Its count includes its share of the bonds, so a formally empty shell has one too.", "Energies are from the valence-band top, and states are counted down to −17 eV. A shell may have gaps between its marks, so its centre is a mean and needn't be a level. Weight in a distant band can pull a mark far out, and the centre too.", "The shares of the highest filled and the lowest empty state are means over any states that are degenerate with them. Those within 0.3 eV can differ, since a flatter band nearby can outweigh that state.", "The rest of the states lies in shells that aren't named, such as most elements' outer s, or in no orbital, as between the atoms. Most metals' empty p shells aren't projected on, so their neighbours' counts and shares take in part of that weight.", "The empty d shell of Ra is projected on for the shares, and not for the counts.", "The d shell of Ra is wide enough to take in part of the neighbours' states, so its weight in the filled states can be too high.", "The values leave out spin–orbit coupling.", "The remaining notes are on the crystal's structure and ground state.", "Nearly all the compounds of Ra from which the hull is built are copies of like elements' compounds, so a missing competing phase is likelier than usual.", "The gap in r²SCAN is typically 20 to 30% too narrow, by our tests."], "values": {"filled_shells": {"Ge 4s": {"electrons_per_atom": 1.2, "centre_eV": -9.49, "lower_mark_eV": -13.3, "upper_mark_eV": -6.5}, "Ge 4p": {"electrons_per_atom": 2.2, "centre_eV": null, "lower_mark_eV": null, "upper_mark_eV": -2.6}, "S 3p": {"electrons_per_atom": 5.0, "centre_eV": -1.55, "lower_mark_eV": -4.0, "upper_mark_eV": -0.4}}, "shares_within_0.3_eV_of_the_valence_band_top_percent": {"S 3p": 96, "Ra 6d": 1, "the rest": 3}, "shares_within_0.3_eV_of_the_conduction_band_bottom_percent": {"Ge 4s": 33, "S 3p": 30, "Ra 6d": 28, "the rest": 8}, "shares_of_the_highest_filled_state_percent": {"S 3p": 99, "the rest": 1}, "shares_of_the_lowest_empty_state_percent": {"Ge 4s": 33, "Ra 6d": 32, "S 3p": 27, "the rest": 8}}, "structure": {"cell": {"a": 6.721, "c": 8.357}, "sites": [["Li", "4d", 0, 0.5, 0.25], ["Ra", "2a", 0, 0, 0], ["Ge", "2b", 0, 0, 0.5], ["S", "8i", 0.1891, 0.1891, 0.3436]], "relaxed_in": "r²SCAN", "starting_structure": "a guess, made by putting other elements into another crystal's structure, with its cell estimated from like compounds, by learned potentials and a fit to DFT's volumes"}, "ground_state": {"method": "r²SCAN", "program": "our DFT code", "energy_above_hull_meV_per_atom": 0, "magnetic_order": "none"}, "notes_on_the_results": {"notes": ["Part of Ge 4p lies far down, among the s bands, which pull its lower mark down to −11.8 eV, and can pull its centre too, which comes out at −5.79 eV, so neither is given as a value."]}, "run_times": {"this_property": ["Our DFT code, r²SCAN single point with density of states, 2 runs (8 atoms, 6×6×6 k-mesh, 12×12×12 k-mesh for the density of states): 11 to 27 s each on 16 vCPUs.", "Of these, the runs added for the analysis of the shells (methods run: r²SCAN) used 7.2 vCPU-minutes.", "Of these, the runs added for the analysis of the band edges (methods run: r²SCAN) used 2.9 vCPU-minutes.", "A calculation may also rest on runs that weren't added for it."]}}